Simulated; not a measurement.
{"reaction": "MoO(OH)Cl3 + H2O → MoO(OH)2Cl2 + HCl", "what": "Protolysis in the gas: the OH of H2O takes the place of Cl on Mo, and that leaves with its H.", "about": "One reaction of two uncharged molecules in the gas. The first is a precursor for atomic layer or chemical vapour deposition, a fragment of one or the product of its earlier exchanges, and the other a co-reactant, etchant, by-product or radical that it may meet. Such reactions run where doses overlap, and are only analogues of those on a surface. The reaction was listed by rule, so the same pair may react faster in another way, and its molecules may never have been made. Each is taken as a monomer, though some, such as BH3 and many of Al's, dimerise. Formulas show which atoms are joined, and no multiple bonds.", "method": {"program": "PySCF 2.15.1, in Gaussian basis sets with density fitting. Elements beyond Kr have scalar-relativistic core potentials, and lighter ones no relativity.", "search": "The learned potential OrbMol-v2 searched each molecule's shapes, conformers and spins. It sought the path from random guesses with the bonds half made, and by drawing the free molecules together, and followed each saddle down on both sides. Isomers of one complex are taken to interconvert freely.", "structures": "The lowest few forms of each molecule and the lowest path's saddles were relaxed in ωB97X-D3(BJ), in def2-TZVP with def2-SVP on C and H. So were that path's intermediates, and the reactants' complex and the deepest one where the potential binds them by over 34 kJ/mol, in one whole spin. That functional also gave the harmonic vibrations (by finite differences), the dipoles, the Mayer bond orders and the Hirshfeld charges, whose free atoms are spherical, spin-restricted Hartree–Fock ones.", "energies": "Single points on those structures in def2-TZVPD, with no counterpoise correction. ωB97M-V is the main method, and each molecule has the spin that is lowest in it. Open shells are unrestricted, and so is a singlet saddle, pair's complex or molecule with a partly filled d shell, where ωB97X-D3(BJ) finds that lower. Those states were tested for stability only in that functional, from which the others start. The d⁰ molecules of Cr, Ru and Os were tested too, unless a doubt says otherwise, but are taken as open shells only where all four functionals prefer that by 8 kJ/mol or more, since exact exchange favours it. Other singlet molecules are restricted and untested. r²SCAN has no exact exchange, and usually puts barriers too low. Spin–orbit coupling is left out, but for the levels of free O, OH and halogen atoms, which are from separate first-order PBE0 runs in our DFT code.", "CCSD(T)": "On restricted Hartree–Fock orbitals with a frozen core, in def2-TZVPP, plus MP2's change on going to def2-QZVPP. It isn't extrapolated to a complete basis. Transition metals' outer s and p shells, and the d shells of Ga to Br and In to I, are correlated in these valence bases with no counterpoise correction, which overbinds their saddles and complexes (by up to 26 kJ/mol, or 39%, in a few tests in MP2).", "thermal_terms": "Ideal gases at 1 bar, of rigid rotors with unscaled harmonic vibrations, each in one conformer. The entropy of modes under about 100 cm⁻¹ is damped by Grimme's formula. All the methods share these terms.", "rates": "Transition-state theory from the free reactants over each saddle, with Eckart's tunnelling. That is in series with their meeting, as hard spheres 5 Å across, and with the products' parting, by detailed balance with such a meeting (or for a single product, with its falling apart at kT/h). They're forward rates, in the limit of high pressure, with any complex in a steady state. An error of 10 kJ/mol changes one eightfold at 300 °C. The shared entropies' error can be tenfold too, and isn't in the spread."}, "known_errors": ["Against measurements on small molecules, ωB97M-V missed three of our five marks. Its reaction enthalpies are off by 7 kJ/mol on average (8%) in 27 cases with no transition metal, which passed, and by 20 (24%) in 14 with one, which missed. Its 16 rates of abstraction are off threefold on average, which passed. Its 12 other rates are off twentyfold, and their changes between like cases by 106%, which missed. The worst are its only two of transition metals: Ti(NMe2)4 with NH3 is ten million times too slow, for no known reason, and Fe(CO)4 with H2, which changes spin, 20,000 times too fast. Its 20 activation energies are off by 7 kJ/mol (42%), which missed. In that order CCSD(T), which lacks that Ti case, is off by 6%, 16%, elevenfold, eightfold and 21%. Four more cases have no calculated rate. Nearly all the rates are of silanes and germanes, and none is of Mo, W, Ru, Rh or Ir, nor of an exchange between centres, a silylation, an addition to an oxo or a transfer of O.", "In 47 random cases with a rate, most of them small, a separate search from other random starts gave one over ten times higher in 1 (2%), by 300,000 times, and over ten times lower in 2.", "DFT refines only the potential's lowest saddle for a stage, unless that fails. "], "molecules": {"MoO(OH)Cl3": {"spin": "singlet", "reacting_bonds": ["Mo–Cl 2.29 Å, order 1.02"], "charges_e": ["Mo +0.88"], "dipole_D": 2.53, "symmetry_number": 1}, "H2O": {"spin": "singlet", "reacting_bonds": ["H–O 0.96 Å, order 1.00"], "dipole_D": 2.05, "symmetry_number": 2}, "MoO(OH)2Cl2": {"spin": "singlet", "reacting_bonds": ["Mo–O 1.85 Å, order 1.11"], "charges_e": ["Mo +0.92"], "dipole_D": 1.88, "symmetry_number": 1}, "HCl": {"spin": "singlet", "reacting_bonds": ["H–Cl 1.28 Å, order 0.99"], "dipole_D": 1.26, "symmetry_number": 1}}, "reaction_enthalpy_at_298_K_kJ_mol": {"ωB97M-V": -8.7, "PW6B95-D3(BJ)": -1.3, "PBE0-D3(BJ)": -0.9, "r²SCAN-D4": -6.9, "CCSD(T)": -5.0, "range": "7.8 kJ/mol, of values near zero", "signs": "too near zero to tell"}, "of_which_zero_point_kJ_mol": -3.8, "reaction_entropy_at_298_K_J_mol_K": -15.7, "ωB97M-V_reaction_free_energy_at_1_bar_kJ_mol": {"100 °C": -3.2, "200 °C": -2.3, "300 °C": -1.5, "400 °C": -0.9}, "paths": [{"whole_spin": "singlet", "tries": 240, "path": "The lowest found. A lower one may exist.", "stages": [{"saddle_between": "the reactants' complex and the products' complex, by descents in DFT", "imaginary_mode_cm-1": "612i", "enthalpy_over_the_free_reactants_at_298_K_kJ_mol": {"ωB97M-V": -2.6, "PW6B95-D3(BJ)": 3.2, "PBE0-D3(BJ)": -4.2, "r²SCAN-D4": -14.1, "CCSD(T)": 0.7, "range": "17.3 kJ/mol, of values near zero", "signs": "differ"}, "of_which_zero_point_kJ_mol": -0.8, "entropy_at_298_K_J_mol_K": -164.9, "parting": ["Mo–Cl 3.02 Å, order 0.34", "H–O 1.32 Å, order 0.32"], "forming": ["Mo–O 2.04 Å, order 0.68", "H–Cl 1.47 Å, order 0.62"], "charge_on_the_first_reactants_atoms_e": 0.01, "structure_Å": "Mo 0.00 0.00 0.00; Cl -0.43 0.96 -2.05; Cl -2.11 1.93 0.98; Cl -1.60 -1.52 -0.41; O -0.09 -0.11 1.83; H -0.78 0.41 2.28; O 1.40 -0.78 -0.32; O 0.55 1.92 0.41; H -0.69 2.22 0.74; H 0.76 2.43 -0.39"}], "lowest_complexes_found": [{"what": "the reactants' complex", "enthalpy_over_the_free_reactants_at_298_K_kJ_mol": {"ωB97M-V": -64.8, "PW6B95-D3(BJ)": -59.7, "PBE0-D3(BJ)": -57.7, "r²SCAN-D4": -61.5, "range": "7.1 kJ/mol, 12% of their mean size", "signs": "agree"}, "entropy_at_298_K_J_mol_K": -150.6, "parting": ["Mo–Cl 2.32 Å, order 1.01", "H–O 0.97 Å, order 0.96"], "forming": ["Mo–O 2.49 Å, order 0.27", "H–Cl 2.77 Å, order 0.00"], "charge_on_the_first_reactants_atoms_e": -0.14}]}], "rates": {"°C": [100, 200, 300, 400], "log10_rate_constant_cm3_per_molecule_and_s": {"ωB97M-V": [-14.5, -14.4, -14.4, -14.3], "PW6B95-D3(BJ)": [-15.3, -15.1, -14.9, -14.7], "PBE0-D3(BJ)": [-14.3, -14.3, -14.2, -14.1], "r²SCAN-D4": [-13.0, -13.3, -13.4, -13.4], "CCSD(T)": [-15.0, -14.8, -14.7, -14.5], "range": [2.3, 1.8, 1.5, 1.3]}, "ωB97M-V_log10_chance_per_collision": [-5.3, -5.2, -5.2, -5.1], "ωB97M-V_limited_at_300_°C_by": "a saddle", "ωB97M-V_tunnelling_factor_at_the_highest_saddle": [1.3, 1.2, 1.1, 1.1]}, "run_times": ["search over shapes, conformers and spins, with the learned potential OrbMol-v2, 4 runs (2 to 8 atoms): 10 to 41 s each on 4 vCPUs (AMD EPYC, Intel Xeon).", "ωB97X-D3(BJ) relaxations and vibrations, and single points in four functionals, in PySCF, 2 runs (7 to 8 atoms): 446 to 659 s each on 8 vCPUs (AMD EPYC, Intel Xeon).", "ωB97X-D3(BJ) relaxations and vibrations, and single points in four functionals, in PySCF, 2 runs (2 to 3 atoms): 8 to 18 s each on 4 vCPUs (AMD EPYC).", "search for a reaction's path, with the learned potential OrbMol-v2, 2 runs (10 atoms): 147 to 358 s each on 16 vCPUs (AMD EPYC, Intel Xeon).", "ωB97X-D3(BJ) saddle search and vibrations, and single points in four functionals, in PySCF (10 atoms): 2,579 s on 8 vCPUs (AMD EPYC).", "ωB97X-D3(BJ) relaxation of a complex, its vibrations, and single points in four functionals, in PySCF (10 atoms): 1,033 s on 8 vCPUs (AMD EPYC).", "CCSD(T) in a triple-zeta basis, and MP2 in that and a quadruple-zeta one, in PySCF, 3 runs (7 to 10 atoms): 481 to 2,979 s each on 16 vCPUs (AMD EPYC, Intel Xeon).", "CCSD(T) in a triple-zeta basis, and MP2 in that and a quadruple-zeta one, in PySCF, 2 runs (2 to 3 atoms): 4 to 5 s each on 4 vCPUs (AMD EPYC)."]}